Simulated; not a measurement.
{"material": "P6₃/mmc Cr₂AlC(10-10) on Fm-3m GeTe(100)", "family": "metals on semiconductors and insulators", "design": {"substrate": "GeTe Fm-3m", "film": "Cr2AlC", "fit": 1}, "method": "One abrupt interface between two stoichiometric slabs in vacuum, at 0 K, with the film strained to the substrate. Indices are on the axes of each space group's standard setting. Each crystal was relaxed beforehand in r²SCAN+rVV10 in VASP. The learned potential PET-MAD ranked its faces and endings, and with D3 chose the arrangement, and but for magnetic metals and some other magnets set the film's thinning and inner displacements and each slab's far face, which DFT holds as they are. r²SCAN+rVV10 in our DFT code (PAW, 480 eV, dipole correction) relaxed up to 6 Å on each side of the interface, and the same atoms of each slab alone, for up to three pairs of endings. The values are those of the pair with the highest work of separation less the cost of its two cuts, which is the potential's less what the bare slabs gain in DFT. Band edges are those of the unstrained bulk crystals in HSE06, plus any spin–orbit shift from r²SCAN in VASP, lined up by the atoms' potentials in each slab's middle, and followed to the interface along any field there.", "check_against_measurements": {"summary": "The barriers were compared with published measurements on 249 pairs, whatever face was measured and with a pair's two barriers related by its measured gap, and were 0.45 eV off for electrons and 0.53 for holes (root mean square), with the largest misses on wide gaps. Their differences between two substrates under one metal beat predicting none, though for electrons only narrowly without the gaps of over 5 eV, but those between two metals on one substrate didn't: they were 0.44 eV off against 0.38, though 70% of those measured at 0.2 eV or more had the right sign. The works were compared with those of 62 pairs, mostly from liquid drops on ceramics or glass and then raised by 28% (the median by which the solid metals' calculated surface energies exceed their liquids' measured surface tensions), and were 0.76 J/m² too high on average, most of all on nitrides, SiC and diamond, and their differences were worse than predicting none (1.04 against 0.54 J/m²). The dipole is unchecked. Where two metals' barriers were calculated to differ by 0.65 eV or more, the measured difference was typically a third of that, so a ranking of metals is the calculation's, and may not hold in real contacts. The 25 electron barriers that were calculated at 0.6 eV or less, with 1.5 eV or more for holes, were 0.5 eV too low on average. About a fifth of the library was added after this comparison: most of its magnets, ordered alloys and semimetals, every crystal of over 24 atoms, and those with Pr, Nd or a noble gas. Eleven electron barriers with those metals, seven of them Cr's, were then 0.77 eV off, or 0.43 without Cr on BN, which was 2.2 eV too low. Three more were stopped unfinished.", "properties": {"electron barrier": {"bar": "missed, with an error in a change of substrate of 0.63 eV, against a bar of 0.40 and 1.31 for predicting no change", "least_change_taken_as_resolved": "0.65 eV"}, "hole barrier": {"bar": "missed, with an error in a change of substrate of 0.80 eV, against a bar of 0.40 and 1.71 for predicting no change", "least_change_taken_as_resolved": "0.8 eV"}}, "failed": {"a barrier's change between two metals on one substrate": "an error of 0.44 eV, against a bar of 0.40 and 0.38 for predicting no change", "work of separation": "an error in a change of 1.04 J/m², against a bar of 0.45 and 0.54 for predicting no change"}}, "known_limit": "Against measurements of liquid metals on crystals with a gap, this method's works of separation did worse than predicting no change. They are those of ideal, clean faces, and can be many times the measured ones, above all on diamond, SiC and nitrides. Our DFT code often warns that a k-mesh, which is shifted off Γ, lacks the crystal's symmetry. For 107 bulk crystals with that warning, the HSE06 gaps were within 0.1 eV of VASP's. Its effect on the slabs is untested.", "warnings": ["Spin–orbit coupling may close or invert GeTe's gap, which these edges don't allow for, so they may be out by a few tenths of an eV.", "Cr₂AlC is taken to have no magnetic order, and so has no spin here, whether or not r²SCAN would give it a moment.", "Nothing tests how far the two crystals would react in time, or whether this interface could be grown. Other faces, endings or oxygen contents can give very different values."], "caution": "Some of these results are doubtful; see the notes after them.", "substrate": {"formula": "GeTe", "space_group": "Fm-3m", "lattice_lengths_A": [5.945, 5.945, 5.945], "face": "(100)", "cells_in_the_ending": 1, "outer_planes_before_relaxing": "GeTe, GeTe at 3.0 Å", "on_the_relaxed_bare_face": "each element's outermost atom lies at a depth of 0.0 Å for Te and 0.2 Å for Ge", "hse06_gap_eV": 0.28, "r2scan_rvv10_gap_without_spin_orbit_coupling_eV": 0.12, "spin_orbit_coupling_included": true, "bare_ionisation_energy_eV": 4.28, "bare_electron_affinity_eV": 4.0}, "film": {"formula": "Cr2AlC", "space_group": "P6_3/mmc", "lattice_lengths_A": [2.824, 2.824, 12.603], "face": "(10-10)", "cells_in_the_ending": 1, "outer_planes_before_relaxing": "Al, Cr₂ at 0.8 Å, C₂ at 1.6 Å, Cr₂Al at 2.4 Å", "on_the_relaxed_bare_face": "each element's outermost atom lies at a depth of 0.0 Å for Al, 1.0 Å for Cr and 1.4 Å for C", "note": "The lattice lengths are the unstrained crystal's, and the bare levels the strained film's.", "bare_work_function_eV": 4.44}, "fit": "3 cells of Cr₂AlC(10-10) on 6 of GeTe(100), with [1-210] along [011], in 106.0 Å² and 216 atoms; the film is strained by +0.1% and −0.8% in the plane and +0.9% along its normal", "values": {"electron_barrier_eV": 0.14, "hole_barrier_eV": 0.14, "work_of_separation_J_per_m2": 0.93, "shortest_distance_across_A": 2.36, "interface_dipole_eV": 0.3}, "standard_errors": {"electron_barrier_eV": 0.2, "hole_barrier_eV": 0.2, "interface_dipole_eV": 0.2}, "definitions": {"electron_barrier_eV": "The substrate's conduction edge less the Fermi level.", "hole_barrier_eV": "The Fermi level less the substrate's valence edge.", "work_of_separation_J_per_m2": "The energy to part the interface into two relaxed slabs, with the film still strained.", "shortest_distance_across_A": "The shortest distance between an atom of the substrate and one of the film.", "interface_dipole_eV": "How far joining raises the film's levels against the substrate's, from where a common vacuum level puts them.", "standard_errors": "Rough allowances for tied endings, a field in a slab, charge in r²SCAN's bands or a semimetal's gap on the k-mesh. They aren't statistical, and leave out the method's own error."}, "search": ["the learned potential PET-MAD, with D3's dispersion, relaxed 32 placings, and has a work of separation of 0.93 J/m² for this one", "GeTe ends, before relaxing and in one cell of its face, in GeTe, GeTe at 3.0 Å", "Cr₂AlC ends, before relaxing and in one cell of its face, in Al, Cr₂ at 0.8 Å, C₂ at 1.6 Å, Cr₂Al at 2.4 Å"], "other_endings": [], "bonding": "shortest distance across 2.36 Å (C–Ge, the film's atom first); contacts within 1.17 times their covalent radii and 0.7 Å of both atoms' shortest: Cr–Ge 5.7 per nm² at 2.49–2.89 Å, Al–Te 2.8 per nm² at 2.52–2.91 Å, Al–Ge 1.9 per nm² at 2.53 Å, Cr–Te 5.7 per nm² at 2.74–2.92 Å", "structure": {"cell_A": [[8.407, 0.0, 0.0], [0.0, 12.611, 0.0], [0.0, 0.0, 50.4]], "symbols": "Ge Te Ge Te Ge Te Ge Te Ge Te Ge Te Ge Te Ge Te Ge Te Ge Te Ge Te Ge Te Ge Te Ge Te Ge Te Ge Te Ge Te Ge Te Ge Te Ge Te Ge Te Ge Te Ge Te Ge Te Ge Te Ge Te Ge Te Ge Te Ge Te Ge Te Ge Te Ge Te Ge Te Ge Te Ge Te Ge Te Ge Te Ge Te Ge Te Ge Te Ge Te Ge Te Ge Te Ge Te Ge Te Ge Te Ge Te Ge Te Al Cr Cr C C Cr Cr Al Cr Cr Al C C Cr Cr Al Cr Cr Al C C Cr Cr Al Cr Cr Al C C Cr Cr Al Cr Cr Al C C Cr Cr Al Al Cr Cr C C Cr Cr Al Cr Cr Al C C Cr Cr Al Cr Cr Al C C Cr Cr Al Cr Cr Al C C Cr Cr Al Cr Cr Al C C Cr Cr Al Al Cr Cr C C Cr Cr Al Cr Cr Al C C Cr Cr Al Cr Cr Al C C Cr Cr Al Cr Cr Al C C Cr Cr Al Cr Cr Al C C Cr Cr Al", "substrate_atoms": 96, "positions_from_the_learned_potential_A": [[2.1, 2.27, 7.65], [0.0, 12.49, 7.48], [8.4, 0.09, 10.32], [2.1, 2.0, 10.43], [2.1, 2.1, 13.46], [0.0, 0.0, 13.46], [0.0, 0.0, 16.43], [2.1, 2.1, 16.43], [2.1, 2.1, 19.4], [0.0, 0.0, 19.4], [0.0, 0.0, 22.37], [2.1, 2.1, 22.37], [2.1, 2.3, 25.43], [0.0, 12.54, 25.4], [8.34, 0.2, 28.22], [2.11, 1.94, 28.41], [2.1, 6.47, 7.65], [0.0, 4.08, 7.48], [8.4, 4.3, 10.32], [2.1, 6.2, 10.43], [2.1, 6.31, 13.46], [0.0, 4.2, 13.46], [0.0, 4.2, 16.43], [2.1, 6.31, 16.43], [2.1, 6.31, 19.4], [0.0, 4.2, 19.4], [0.0, 4.2, 22.37], [2.1, 6.31, 22.37], [2.1, 6.44, 25.16], [0.02, 4.14, 25.34], [0.33, 4.2, 29.11], [2.12, 6.1, 28.2], [2.1, 10.68, 7.65], [0.0, 8.29, 7.48], [8.4, 8.5, 10.32], [2.1, 10.41, 10.43], [2.1, 10.51, 13.46], [0.0, 8.41, 13.46], [0.0, 8.41, 16.43], [2.1, 10.51, 16.43], [2.1, 10.51, 19.4], [0.0, 8.41, 19.4], [0.0, 8.41, 22.37], [2.1, 10.51, 22.37], [2.1, 10.64, 25.26], [0.02, 8.35, 25.24], [0.06, 8.78, 28.34], [2.12, 10.5, 28.38], [6.31, 2.27, 7.65], [4.2, 12.49, 7.48], [4.2, 0.09, 10.32], [6.31, 2.0, 10.43], [6.31, 2.1, 13.46], [4.2, 0.0, 13.46], [4.2, 0.0, 16.43], [6.31, 2.1, 16.43], [6.31, 2.1, 19.4], [4.2, 0.0, 19.4], [4.2, 0.0, 22.37], [6.31, 2.1, 22.37], [6.31, 2.3, 25.45], [4.22, 12.54, 25.4], [4.29, 0.21, 28.22], [6.32, 2.06, 28.32], [6.31, 6.47, 7.65], [4.2, 4.08, 7.48], [4.2, 4.3, 10.32], [6.31, 6.2, 10.43], [6.31, 6.31, 13.46], [4.2, 4.2, 13.46], [4.2, 4.2, 16.43], [6.31, 6.31, 16.43], [6.31, 6.31, 19.4], [4.2, 4.2, 19.4], [4.2, 4.2, 22.37], [6.31, 6.31, 22.37], [6.3, 6.45, 25.17], [4.2, 4.14, 25.34], [3.86, 4.18, 29.16], [6.31, 5.76, 28.61], [6.31, 10.68, 7.65], [4.2, 8.29, 7.48], [4.2, 8.5, 10.32], [6.31, 10.41, 10.43], [6.31, 10.51, 13.46], [4.2, 8.41, 13.46], [4.2, 8.41, 16.43], [6.31, 10.51, 16.43], [6.31, 10.51, 19.4], [4.2, 8.41, 19.4], [4.2, 8.41, 22.37], [6.31, 10.51, 22.37], [6.3, 10.63, 25.2], [4.19, 8.35, 25.24], [4.16, 8.77, 28.32], [6.3, 10.44, 28.77], [0.72, 1.17, 42.92], [2.11, 3.21, 42.02], [2.12, 11.74, 42.02], [0.71, 10.54, 41.57], [0.71, 4.41, 41.57], [2.12, 5.35, 40.62], [2.12, 9.61, 40.62], [2.12, 1.17, 40.56], [0.72, 3.28, 39.83], [0.71, 11.67, 39.83], [0.71, 7.48, 39.95], [2.12, 10.59, 39.01], [2.12, 4.36, 39.01], [3.52, 5.43, 38.19], [3.52, 9.53, 38.19], [3.52, 1.17, 38.18], [2.12, 3.26, 37.39], [2.12, 11.7, 37.39], [2.11, 7.47, 37.39], [0.71, 10.63, 36.59], [0.71, 4.32, 36.59], [2.12, 5.39, 35.77], [2.12, 9.56, 35.76], [2.12, 1.17, 35.76], [0.72, 3.23, 34.99], [0.72, 11.72, 34.99], [0.72, 7.48, 34.99], [2.12, 10.66, 34.14], [2.12, 4.3, 34.15], [3.52, 5.37, 33.32], [3.52, 9.6, 33.3], [3.5, 1.17, 33.25], [2.12, 3.28, 32.57], [2.12, 11.67, 32.56], [2.11, 7.48, 32.6], [0.7, 10.76, 31.6], [0.72, 4.21, 31.64], [2.11, 5.37, 30.95], [2.12, 9.62, 30.98], [0.69, 7.43, 30.33], [3.52, 1.17, 42.92], [4.92, 3.21, 42.02], [4.92, 11.74, 42.02], [3.52, 10.54, 41.57], [3.52, 4.41, 41.57], [4.92, 5.35, 40.62], [4.92, 9.61, 40.62], [4.92, 1.17, 40.56], [3.52, 3.28, 39.83], [3.52, 11.67, 39.83], [3.52, 7.48, 39.95], [4.92, 10.59, 39.01], [4.92, 4.36, 39.01], [6.32, 5.43, 38.19], [6.32, 9.53, 38.19], [6.32, 1.17, 38.18], [4.92, 3.26, 37.39], [4.92, 11.7, 37.39], [4.92, 7.47, 37.39], [3.51, 10.63, 36.59], [3.52, 4.32, 36.59], [4.92, 5.39, 35.77], [4.92, 9.56, 35.77], [4.92, 1.17, 35.76], [3.52, 3.23, 34.99], [3.51, 11.72, 34.99], [3.51, 7.48, 34.99], [4.91, 10.66, 34.16], [4.92, 4.29, 34.16], [6.32, 5.35, 33.32], [6.32, 9.58, 33.34], [6.32, 1.17, 33.27], [4.91, 3.26, 32.58], [4.9, 11.7, 32.6], [4.92, 7.48, 32.64], [3.53, 10.77, 31.6], [3.52, 4.22, 31.64], [4.98, 5.37, 31.07], [4.96, 9.6, 31.06], [3.54, 7.43, 30.33], [6.32, 1.17, 42.92], [7.72, 3.21, 42.02], [7.72, 11.74, 42.02], [6.32, 10.54, 41.57], [6.32, 4.41, 41.57], [7.72, 5.35, 40.62], [7.72, 9.61, 40.62], [7.72, 1.17, 40.56], [6.32, 3.28, 39.83], [6.32, 11.67, 39.83], [6.32, 7.48, 39.95], [7.72, 10.59, 39.01], [7.72, 4.36, 39.01], [0.71, 5.43, 38.19], [0.71, 9.53, 38.19], [0.71, 1.17, 38.18], [7.72, 3.26, 37.39], [7.72, 11.7, 37.39], [7.72, 7.47, 37.39], [6.32, 10.63, 36.59], [6.32, 4.32, 36.59], [7.72, 5.39, 35.77], [7.72, 9.56, 35.77], [7.72, 1.17, 35.76], [6.32, 3.23, 34.99], [6.32, 11.72, 34.99], [6.32, 7.47, 35.0], [7.73, 10.66, 34.16], [7.72, 4.29, 34.16], [0.71, 5.37, 33.32], [0.72, 9.6, 33.3], [0.73, 1.17, 33.25], [7.73, 3.26, 32.59], [7.74, 11.7, 32.6], [7.72, 7.48, 32.64], [6.32, 10.78, 31.73], [6.32, 4.13, 31.65], [7.66, 5.36, 31.06], [7.68, 9.6, 31.06], [6.32, 7.59, 30.39]], "relaxed_positions_A": [[2.1, 2.27, 7.65], [0.0, 12.49, 7.48], [8.4, 0.09, 10.32], [2.1, 2.0, 10.43], [2.1, 2.1, 13.46], [0.0, 0.0, 13.46], [0.0, 0.0, 16.43], [2.1, 2.1, 16.43], [2.1, 2.1, 19.4], [0.0, 0.0, 19.4], [0.0, 0.0, 22.37], [2.1, 2.1, 22.37], [2.1, 2.31, 25.37], [-0.01, 12.58, 25.35], [8.28, 0.23, 28.14], [2.11, 1.93, 28.33], [2.1, 6.47, 7.65], [0.0, 4.08, 7.48], [8.4, 4.3, 10.32], [2.1, 6.2, 10.43], [2.1, 6.31, 13.46], [0.0, 4.2, 13.46], [0.0, 4.2, 16.43], [2.1, 6.31, 16.43], [2.1, 6.31, 19.4], [0.0, 4.2, 19.4], [0.0, 4.2, 22.37], [2.1, 6.31, 22.37], [2.09, 6.46, 25.14], [0.0, 4.21, 25.3], [0.56, 4.16, 29.34], [2.12, 6.18, 28.15], [2.1, 10.68, 7.65], [0.0, 8.29, 7.48], [8.4, 8.5, 10.32], [2.1, 10.41, 10.43], [2.1, 10.51, 13.46], [0.0, 8.41, 13.46], [0.0, 8.41, 16.43], [2.1, 10.51, 16.43], [2.1, 10.51, 19.4], [0.0, 8.41, 19.4], [0.0, 8.41, 22.37], [2.1, 10.51, 22.37], [2.1, 10.61, 25.27], [-0.0, 8.39, 25.23], [0.04, 8.9, 28.37], [2.11, 10.66, 28.46], [6.31, 2.27, 7.65], [4.2, 12.49, 7.48], [4.2, 0.09, 10.32], [6.31, 2.0, 10.43], [6.31, 2.1, 13.46], [4.2, 0.0, 13.46], [4.2, 0.0, 16.43], [6.31, 2.1, 16.43], [6.31, 2.1, 19.4], [4.2, 0.0, 19.4], [4.2, 0.0, 22.37], [6.31, 2.1, 22.37], [6.3, 2.31, 25.42], [4.21, 12.58, 25.35], [4.34, 0.23, 28.14], [6.31, 2.11, 28.28], [6.31, 6.47, 7.65], [4.2, 4.08, 7.48], [4.2, 4.3, 10.32], [6.31, 6.2, 10.43], [6.31, 6.31, 13.46], [4.2, 4.2, 13.46], [4.2, 4.2, 16.43], [6.31, 6.31, 16.43], [6.31, 6.31, 19.4], [4.2, 4.2, 19.4], [4.2, 4.2, 22.37], [6.31, 6.31, 22.37], [6.3, 6.43, 25.16], [4.21, 4.21, 25.3], [3.66, 4.16, 29.34], [6.31, 5.76, 28.65], [6.31, 10.68, 7.65], [4.2, 8.29, 7.48], [4.2, 8.5, 10.32], [6.31, 10.41, 10.43], [6.31, 10.51, 13.46], [4.2, 8.41, 13.46], [4.2, 8.41, 16.43], [6.31, 10.51, 16.43], [6.31, 10.51, 19.4], [4.2, 8.41, 19.4], [4.2, 8.41, 22.37], [6.31, 10.51, 22.37], [6.3, 10.61, 25.19], [4.21, 8.39, 25.22], [4.18, 8.9, 28.37], [6.31, 10.63, 28.83], [0.71, 1.2, 42.97], [2.11, 3.23, 42.07], [2.12, 11.77, 42.07], [0.71, 10.56, 41.62], [0.71, 4.44, 41.62], [2.11, 5.37, 40.66], [2.12, 9.63, 40.66], [2.11, 1.2, 40.61], [0.72, 3.31, 39.88], [0.71, 11.7, 39.88], [0.71, 7.5, 39.99], [2.11, 10.62, 39.06], [2.12, 4.39, 39.06], [3.52, 5.45, 38.23], [3.52, 9.55, 38.24], [3.51, 1.19, 38.23], [2.12, 3.28, 37.44], [2.11, 11.72, 37.44], [2.11, 7.5, 37.44], [0.71, 10.65, 36.64], [0.71, 4.35, 36.64], [2.11, 5.41, 35.81], [2.11, 9.59, 35.81], [2.11, 1.2, 35.78], [0.72, 3.28, 35.02], [0.72, 11.74, 35.02], [0.71, 7.51, 35.01], [2.11, 10.68, 34.17], [2.11, 4.34, 34.17], [3.52, 5.43, 33.36], [3.51, 9.61, 33.35], [3.5, 1.2, 33.23], [2.11, 3.31, 32.6], [2.11, 11.69, 32.58], [2.11, 7.51, 32.61], [0.71, 10.79, 31.6], [0.71, 4.27, 31.69], [2.11, 5.39, 30.96], [2.11, 9.66, 31.02], [0.69, 7.45, 30.34], [3.52, 1.2, 42.97], [4.92, 3.23, 42.07], [4.92, 11.77, 42.07], [3.52, 10.56, 41.62], [3.51, 4.44, 41.62], [4.92, 5.37, 40.66], [4.92, 9.63, 40.66], [4.92, 1.2, 40.61], [3.52, 3.31, 39.88], [3.52, 11.7, 39.88], [3.51, 7.5, 39.99], [4.92, 10.62, 39.06], [4.92, 4.39, 39.06], [6.32, 5.45, 38.23], [6.32, 9.55, 38.24], [6.32, 1.19, 38.23], [4.92, 3.28, 37.44], [4.92, 11.72, 37.44], [4.92, 7.5, 37.44], [3.51, 10.65, 36.64], [3.52, 4.35, 36.64], [4.92, 5.41, 35.81], [4.92, 9.59, 35.81], [4.91, 1.2, 35.77], [3.51, 3.28, 35.02], [3.51, 11.74, 35.02], [3.51, 7.51, 35.01], [4.91, 10.69, 34.18], [4.92, 4.33, 34.19], [6.32, 5.4, 33.37], [6.32, 9.59, 33.38], [6.32, 1.19, 33.25], [4.91, 3.3, 32.61], [4.9, 11.7, 32.61], [4.93, 7.5, 32.64], [3.52, 10.79, 31.6], [3.52, 4.27, 31.69], [4.98, 5.38, 31.07], [4.93, 9.61, 31.07], [3.54, 7.45, 30.34], [6.32, 1.2, 42.97], [7.72, 3.23, 42.07], [7.72, 11.77, 42.07], [6.32, 10.56, 41.62], [6.32, 4.44, 41.62], [7.72, 5.37, 40.66], [7.72, 9.63, 40.66], [7.72, 1.2, 40.61], [6.32, 3.31, 39.88], [6.32, 11.7, 39.88], [6.32, 7.5, 39.99], [7.72, 10.62, 39.06], [7.72, 4.39, 39.06], [0.71, 5.45, 38.23], [0.71, 9.55, 38.24], [0.71, 1.19, 38.23], [7.72, 3.28, 37.44], [7.72, 11.72, 37.44], [7.72, 7.5, 37.44], [6.32, 10.65, 36.64], [6.32, 4.35, 36.64], [7.72, 5.41, 35.81], [7.72, 9.59, 35.81], [7.72, 1.2, 35.77], [6.32, 3.27, 35.03], [6.32, 11.74, 35.04], [6.32, 7.5, 35.02], [7.72, 10.69, 34.18], [7.72, 4.33, 34.19], [0.71, 5.43, 33.36], [0.72, 9.61, 33.35], [0.72, 1.2, 33.23], [7.72, 3.3, 32.61], [7.73, 11.7, 32.61], [7.71, 7.5, 32.64], [6.32, 10.74, 31.74], [6.32, 4.17, 31.67], [7.66, 5.38, 31.07], [7.7, 9.61, 31.07], [6.32, 7.64, 30.34]], "largest_force_eV_per_A": 0.041}, "notes_on_the_results": {"warnings": ["The Fermi level has reached r²SCAN's own valence band, whose carriers hold it back, so the barriers are less sure. The edges are read just behind the relaxed atoms."]}, "run_times": ["structure search with the learned potential PET-MAD and D3 (216 atoms): 532 s on 16 vCPUs (AMD EPYC).", "r²SCAN+rVV10 potentials and edges of a bulk crystal in our DFT code (2 atoms): 3 s on 16 vCPUs (AMD EPYC).", "HSE06 band edges of a bulk crystal in our DFT code (2 atoms): 5 s on 16 vCPUs (AMD EPYC).", "r²SCAN+rVV10 relaxation of a slab in our DFT code, 3 runs (96 to 216 atoms): 151 to 2,633 s each on 16 vCPUs (AMD EPYC, Intel Xeon).", "r²SCAN+rVV10 single point of a slab in our DFT code (216 atoms): 513 s on 60 vCPUs (Intel Xeon).", "r²SCAN+rVV10 single point of a slab in our DFT code, 2 runs (96 to 120 atoms): 150 to 168 s each on 16 vCPUs (AMD EPYC)."]}